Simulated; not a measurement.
{"series": "Thermal ALD from Ir(hfac)(CO)2 and O2 and then H2", "what_changes": "the film or its face", "about": "These values are gathered from the members' own records, and the series may have further members that aren't given here. A pair of members is compared in the methods that have both. The methods disagree on it if two put it in opposite orders, each by more than any stated margin, and it's otherwise too close to tell if one is within that margin. Signs are counted likewise. A percentage is null where the mean size is within the margin. Agreement between methods doesn't show that they're right.", "quantities": [{"quantity": "the lowest temperature at which the film grows, limited or not, in K", "methods_and_checks": ["Our own mean-field simulations of thermal ALD on one face of the film, every 25 °C from 50 to 650 °C, with rate constants from plane-wave DFT: rev-vdW-DF2's structures and vibrations, and each functional's single points. Doses are 10 Pa of the precursor for 2 s and 100 Pa of each co-reactant for 10 s. optB88-vdW is close kin to rev-vdW-DF2, and RPBE has no dispersion, which can give a molecule a false barrier to landing. The model has only the film's own surface and buries free carbon only where a quantity says so, so it can miss the decomposition that ends a real window. It assumes that by-products never return, so that an uphill cycle can run, that a dose of Si or B limits itself, and that just one layer of a compound film can react in a cycle, and mixes freely. It also assumes that H and a co-reactant's own species don't crowd the precursor's, though in DFT's layers they do. Many windows rest on that, so a note gives rev-vdW-DF2's value with shared crowding where it differs. Each cycle has its own list of steps, whose choice can change a carbon-bearing precursor's growth hundreds of times, and decide whether there is any. A full layer can jam, since a step's products need their whole size in it, which can give a false lack of growth. Growth can be very sensitive to those sizes: making one residue 7% smaller cut one cycle's a hundredfold, and giving fragments that differ only in H their own sizes, in place of one, moved some onsets by over 200 K, in several functionals alike. Growth counts as the film's where it's near its composition, the precursor doesn't go on depositing with its residues, and no one foreign solid stays favoured, with over one atom a nm² of its foreign elements on the face, through all the doses (in unlimited growth, the precursor's) of the last cycle, or of most of the last ones where they swing. One usually is after some dose, so a real film may be impure. Growth doesn't count as self-limited where a longer dose of the precursor, or of a co-reactant with Al or Zn, was found to raise the deposit steeply, to several layers. All four functionals put every checked deposition from a halide, a carbonyl or RuO4 too far uphill, by about half of its enthalpy's mean size, so a lack of growth, or etching, may be false even where they agree. This model missed our pass mark against published processes (70% of each outcome right, and temperatures within 50 K, better than guessing their median and 75% in order). So did an earlier version, whose cases guided its changes. It ran at its own doses, on flat faces, and is fitted to no case, but wasn't built blind to any. Growth counted, self-limited or not, at any temperature that the paper tried, unless one foreign solid stayed favoured. The figures are rev-vdW-DF2's. Its new cases are too few for a pass. Of 6 processes that grew the metal, it grew it in 3, but all of those are just old cases with one more dose. In 6 that grew an oxide or a nitride, it grew no metal, but nothing else either. For 7 precursors, its temperatures of decomposition were a mean 219 K from the published ones (42% of the absolute temperature; +162 K with its sign), or 120 K (23%; +40 K) if their carbon can become graphite, against 85 K for guessing their median. Many of the published ones are only upper bounds, and one is disputed. On the old cases, which are no test of the changes, it grew the metal in 19 of the 24 that did (RPBE in 4, and rev-vdW-DF2 in 2 if every adsorbate crowds every other), and wrongly in 3 of the 11 that didn't. It was off by 78 K (16%; +58 K) in 18 lowest reported temperatures of growth, against 47 K for guessing, and by 267 K (50%; +255 K) in 8 of decomposition, or 126 K (24%; +37 K) with graphite, against 86 K. Temperatures outside 50 to 650 °C count as those ends, and without graphite 9 of the 15 precursors didn't decompose below 650 °C. Most of the processes that grew the metal burn the ligands of Ru, Rh or Ir, and none confirms the model's growth from a chloride, or of a silicide or an aluminide. The model also missed our pass mark on published processes for Co, Cu, Ni, Pt, W and four nitrides, with no silicide or aluminide among them. They were listed beforehand, but the model was then changed after runs on closely related cycles, and a few weren't calculated. In rev-vdW-DF2 it grew the metal in 13 of 15 that did (7 if every adsorbate crowds every other, and 4 in RPBE), though two of those were only a Cu precursor's own decomposition. The count stayed at 13 until more of nitrogen's steps were added, which made it 14, but that came after these results had been seen, so the gain is no test. It grew the metal in just 2 of 12 more that had been set aside as poorer tests. It grew a conducting nitride in 2 of 10 that did, and only from 450 °C. Of 28 that gave an oxide, another nitride or nothing, it wrongly grew the conductor in 11 (4 with that crowding), and nothing in 14. With O₂ or O₃ as the only co-reactant, all 12 processes of Co, Cu, Ni and W really gave oxides, but it gave the metal in 7. It was off by a mean 122 K (23% of the absolute temperature; +89 K with its sign) in 11 lowest reported temperatures of growth, most of all on the nitrides, against 79 K for guessing their median. In 11 temperatures of decomposition, many only bounds and none on Cu or Ni, it was off by 264 K (51%; +264 K), or 135 K (26%; +84 K) with graphite, against 66 K. Those figures count as 650 °C the 2 that didn't grow below that, and the 7 that didn't decompose (1 with graphite)."], "members": [{"member": "Ir(100)", "note": "None up to 923 K in RPBE. Perhaps lower in r²SCAN+rVV10. With shared crowding, 348 K. At 250 °C, in most or all of the last cycles, rev-vdW-DF2 favours solid C after Ir(hfac)(CO)2, by 0.60 eV an atom; and IrO2 after O2, by 0.47 eV an atom. The model keeps such atoms on top, for another dose to remove, so a real film may be less pure, or that solid. The precursor's carbon has no sink in the model's main runs, so any that stays shuts the face, and limits the growth by assumption. A lack of deposition by the precursor alone, or a window's upper end, is therefore no sign that it's stable. In the other limit, if its carbon can also become graphite with no barrier, which may be too easy, the precursor alone still stops up to 650 °C in rev-vdW-DF2. Other residues, or fragments that don't reach bare C, can still shut the face, so that is no sign of stability either. IrO2 or IrO3 leaves as fast as its vapour pressure in the model allows at 325 to 650 °C in rev-vdW-DF2; 500 to 650 °C in r²SCAN+rVV10; 350 to 650 °C in optB88-vdW. That rate is an upper bound, and the pressure can be several powers of ten off, so any etching, onset or end of growth there is unsure. At 200 to 250 °C in rev-vdW-DF2; 225 to 275 °C in r²SCAN+rVV10; 200 to 225 and 400 °C in optB88-vdW the cycles don't settle, but swing, and their mean is given. Such swings need the model's uniform layer, and may not be real. Up to 400 °C the film is etched as IrO3 in only some functionals (400 °C in rev-vdW-DF2; 50 to 400 °C in RPBE), so that may be their error. At 50 °C that gas's vapour pressure is about 1e-21 Pa in rev-vdW-DF2, 1e-30 Pa in r²SCAN+rVV10, 1e-22 Pa in optB88-vdW and 1e2 Pa in RPBE.", "rev-vdW-DF2": 373.0, "r²SCAN+rVV10": 323.0, "optB88-vdW": 373.0}, {"member": "Ir(111)", "note": "None up to 923 K in RPBE. With shared crowding, 473 K. At 275 °C rev-vdW-DF2 favours solid C after Ir(hfac)(CO)2, by 1.03 eV an atom; and IrO2 after O2, by 0.44 eV an atom. The model keeps such atoms on top, for another dose to remove, so a real film may be less pure, or that solid. The precursor's carbon has no sink in the model's main runs, so any that stays shuts the face, and limits the growth by assumption. A lack of deposition by the precursor alone, or a window's upper end, is therefore no sign that it's stable. In the other limit, if its carbon can also become graphite with no barrier, which may be too easy, the precursor alone still stops up to 650 °C in rev-vdW-DF2. Other residues, or fragments that don't reach bare C, can still shut the face, so that is no sign of stability either. IrO2 or IrO3 leaves as fast as its vapour pressure in the model allows at 325 to 650 °C in rev-vdW-DF2; 500 to 650 °C in r²SCAN+rVV10; 325 to 650 °C in optB88-vdW. That rate is an upper bound, and the pressure can be several powers of ten off, so any etching, onset or end of growth there is unsure. Up to 400 °C the film is etched as IrO3 in only some functionals (400 °C in rev-vdW-DF2; 50 to 400 °C in RPBE), so that may be their error. At 50 °C that gas's vapour pressure is about 1e-21 Pa in rev-vdW-DF2, 1e-30 Pa in r²SCAN+rVV10, 1e-22 Pa in optB88-vdW and 1e2 Pa in RPBE.", "rev-vdW-DF2": 423.0, "r²SCAN+rVV10": 448.0, "optB88-vdW": 423.0}, {"member": "Ir(211)", "note": "None up to 923 K in RPBE. With shared crowding, 548 K. At 250 °C rev-vdW-DF2 favours solid C after Ir(hfac)(CO)2, by 0.84 eV an atom; and IrO2 after O2, by 0.47 eV an atom. The model keeps such atoms on top, for another dose to remove, so a real film may be less pure, or that solid. In the model all sites are alike, and each fragment and top has the best place that was found, so on this face every site can act as the step's edge, and the terraces have no paths of their own. As the precursor lands, a ligand already lets go of much of its hold on the metal, so its binding includes that, and its first barriers aren't those of the whole molecule. Whether a search finds such a form is partly chance, and can make similar precursors' binding differ by over 2 eV. The precursor's carbon has no sink in the model's main runs, so any that stays shuts the face, and limits the growth by assumption. A lack of deposition by the precursor alone, or a window's upper end, is therefore no sign that it's stable. In the other limit, if its carbon can also become graphite with no barrier, which may be too easy, the precursor alone still stops up to 650 °C in rev-vdW-DF2. Other residues, or fragments that don't reach bare C, can still shut the face, so that is no sign of stability either. IrO2 or IrO3 leaves as fast as its vapour pressure in the model allows at 325 to 650 °C in rev-vdW-DF2; 500 to 650 °C in r²SCAN+rVV10; 325 to 650 °C in optB88-vdW. That rate is an upper bound, and the pressure can be several powers of ten off, so any etching, onset or end of growth there is unsure. At 200 °C in rev-vdW-DF2; 200 °C in optB88-vdW; 125 °C in RPBE the cycles don't settle, but swing, and their mean is given. Such swings need the model's uniform layer, and may not be real. Up to 400 °C the film is etched as IrO3 in only some functionals (400 °C in rev-vdW-DF2; 100 to 125 and 175 to 400 °C in RPBE), so that may be their error. At 100 °C that gas's vapour pressure is about 1e-16 Pa in rev-vdW-DF2, 1e-25 Pa in r²SCAN+rVV10, 1e-17 Pa in optB88-vdW and 1e3 Pa in RPBE.", "rev-vdW-DF2": 398.0, "r²SCAN+rVV10": 398.0, "optB88-vdW": 398.0}], "agreement": {"margin": 25.0, "all methods": {"on_each_member's_sign": {"agree": 3, "disagree": 0}, "on_each_pair's_order": {"agree": 1, "disagree": 0, "too_close_to_tell": 2}}, "r²SCAN+rVV10 against rev-vdW-DF2": {"on_each_member's_sign": {"agree": 3, "disagree": 0}, "on_each_pair's_order": {"agree": 1, "disagree": 0, "too_close_to_tell": 2}, "mean_difference": -8.33, "mean_absolute_difference_as_percent_of_the_mean_size": 6.3, "mean_absolute_difference_in_changes_between_members_as_percent_of_their_mean_size": 150.0}, "optB88-vdW against rev-vdW-DF2": {"on_each_member's_sign": {"agree": 3, "disagree": 0}, "on_each_pair's_order": {"agree": 1, "disagree": 0, "too_close_to_tell": 2}, "mean_difference": 0.0, "mean_absolute_difference_as_percent_of_the_mean_size": 0.0, "mean_absolute_difference_in_changes_between_members_as_percent_of_their_mean_size": 0.0}}}, {"quantity": "the lowest temperature at which one dose of the precursor by itself leaves a C atom a nm² in broken ligands, in K", "methods_and_checks": ["Our own mean-field simulations of thermal ALD on one face of the film, every 25 °C from 50 to 650 °C, with rate constants from plane-wave DFT: rev-vdW-DF2's structures and vibrations, and each functional's single points. Doses are 10 Pa of the precursor for 2 s and 100 Pa of each co-reactant for 10 s. optB88-vdW is close kin to rev-vdW-DF2, and RPBE has no dispersion, which can give a molecule a false barrier to landing. The model has only the film's own surface and buries free carbon only where a quantity says so, so it can miss the decomposition that ends a real window. It assumes that by-products never return, so that an uphill cycle can run, that a dose of Si or B limits itself, and that just one layer of a compound film can react in a cycle, and mixes freely. It also assumes that H and a co-reactant's own species don't crowd the precursor's, though in DFT's layers they do. Many windows rest on that, so a note gives rev-vdW-DF2's value with shared crowding where it differs. Each cycle has its own list of steps, whose choice can change a carbon-bearing precursor's growth hundreds of times, and decide whether there is any. A full layer can jam, since a step's products need their whole size in it, which can give a false lack of growth. Growth can be very sensitive to those sizes: making one residue 7% smaller cut one cycle's a hundredfold, and giving fragments that differ only in H their own sizes, in place of one, moved some onsets by over 200 K, in several functionals alike. Growth counts as the film's where it's near its composition, the precursor doesn't go on depositing with its residues, and no one foreign solid stays favoured, with over one atom a nm² of its foreign elements on the face, through all the doses (in unlimited growth, the precursor's) of the last cycle, or of most of the last ones where they swing. One usually is after some dose, so a real film may be impure. Growth doesn't count as self-limited where a longer dose of the precursor, or of a co-reactant with Al or Zn, was found to raise the deposit steeply, to several layers. All four functionals put every checked deposition from a halide, a carbonyl or RuO4 too far uphill, by about half of its enthalpy's mean size, so a lack of growth, or etching, may be false even where they agree. This model missed our pass mark against published processes (70% of each outcome right, and temperatures within 50 K, better than guessing their median and 75% in order). So did an earlier version, whose cases guided its changes. It ran at its own doses, on flat faces, and is fitted to no case, but wasn't built blind to any. Growth counted, self-limited or not, at any temperature that the paper tried, unless one foreign solid stayed favoured. The figures are rev-vdW-DF2's. Its new cases are too few for a pass. Of 6 processes that grew the metal, it grew it in 3, but all of those are just old cases with one more dose. In 6 that grew an oxide or a nitride, it grew no metal, but nothing else either. For 7 precursors, its temperatures of decomposition were a mean 219 K from the published ones (42% of the absolute temperature; +162 K with its sign), or 120 K (23%; +40 K) if their carbon can become graphite, against 85 K for guessing their median. Many of the published ones are only upper bounds, and one is disputed. On the old cases, which are no test of the changes, it grew the metal in 19 of the 24 that did (RPBE in 4, and rev-vdW-DF2 in 2 if every adsorbate crowds every other), and wrongly in 3 of the 11 that didn't. It was off by 78 K (16%; +58 K) in 18 lowest reported temperatures of growth, against 47 K for guessing, and by 267 K (50%; +255 K) in 8 of decomposition, or 126 K (24%; +37 K) with graphite, against 86 K. Temperatures outside 50 to 650 °C count as those ends, and without graphite 9 of the 15 precursors didn't decompose below 650 °C. Most of the processes that grew the metal burn the ligands of Ru, Rh or Ir, and none confirms the model's growth from a chloride, or of a silicide or an aluminide. The model also missed our pass mark on published processes for Co, Cu, Ni, Pt, W and four nitrides, with no silicide or aluminide among them. They were listed beforehand, but the model was then changed after runs on closely related cycles, and a few weren't calculated. In rev-vdW-DF2 it grew the metal in 13 of 15 that did (7 if every adsorbate crowds every other, and 4 in RPBE), though two of those were only a Cu precursor's own decomposition. The count stayed at 13 until more of nitrogen's steps were added, which made it 14, but that came after these results had been seen, so the gain is no test. It grew the metal in just 2 of 12 more that had been set aside as poorer tests. It grew a conducting nitride in 2 of 10 that did, and only from 450 °C. Of 28 that gave an oxide, another nitride or nothing, it wrongly grew the conductor in 11 (4 with that crowding), and nothing in 14. With O₂ or O₃ as the only co-reactant, all 12 processes of Co, Cu, Ni and W really gave oxides, but it gave the metal in 7. It was off by a mean 122 K (23% of the absolute temperature; +89 K with its sign) in 11 lowest reported temperatures of growth, most of all on the nitrides, against 79 K for guessing their median. In 11 temperatures of decomposition, many only bounds and none on Cu or Ni, it was off by 264 K (51%; +264 K), or 135 K (26%; +84 K) with graphite, against 66 K. Those figures count as 650 °C the 2 that didn't grow below that, and the 7 that didn't decompose (1 with graphite)."], "members": [{"member": "Ir(100)", "note": "Perhaps lower in rev-vdW-DF2, r²SCAN+rVV10, optB88-vdW and RPBE. The precursor's carbon has no sink in the model's main runs, so any that stays shuts the face, and limits the growth by assumption. A lack of deposition by the precursor alone, or a window's upper end, is therefore no sign that it's stable. In the other limit, if its carbon can also become graphite with no barrier, which may be too easy, the precursor alone still stops up to 650 °C in rev-vdW-DF2. Other residues, or fragments that don't reach bare C, can still shut the face, so that is no sign of stability either.", "rev-vdW-DF2": 323.0, "r²SCAN+rVV10": 323.0, "optB88-vdW": 323.0, "RPBE": 323.0}, {"member": "Ir(111)", "note": "None up to 923 K in RPBE. Perhaps lower in rev-vdW-DF2, r²SCAN+rVV10 and optB88-vdW. The precursor's carbon has no sink in the model's main runs, so any that stays shuts the face, and limits the growth by assumption. A lack of deposition by the precursor alone, or a window's upper end, is therefore no sign that it's stable. In the other limit, if its carbon can also become graphite with no barrier, which may be too easy, the precursor alone still stops up to 650 °C in rev-vdW-DF2. Other residues, or fragments that don't reach bare C, can still shut the face, so that is no sign of stability either.", "rev-vdW-DF2": 323.0, "r²SCAN+rVV10": 323.0, "optB88-vdW": 323.0}, {"member": "Ir(211)", "note": "Perhaps lower in rev-vdW-DF2, r²SCAN+rVV10, optB88-vdW and RPBE. In the model all sites are alike, and each fragment and top has the best place that was found, so on this face every site can act as the step's edge, and the terraces have no paths of their own. As the precursor lands, a ligand already lets go of much of its hold on the metal, so its binding includes that, and its first barriers aren't those of the whole molecule. Whether a search finds such a form is partly chance, and can make similar precursors' binding differ by over 2 eV. The precursor's carbon has no sink in the model's main runs, so any that stays shuts the face, and limits the growth by assumption. A lack of deposition by the precursor alone, or a window's upper end, is therefore no sign that it's stable. In the other limit, if its carbon can also become graphite with no barrier, which may be too easy, the precursor alone still stops up to 650 °C in rev-vdW-DF2. Other residues, or fragments that don't reach bare C, can still shut the face, so that is no sign of stability either.", "rev-vdW-DF2": 323.0, "r²SCAN+rVV10": 323.0, "optB88-vdW": 323.0, "RPBE": 323.0}], "agreement": {"margin": 25.0, "all methods but RPBE": {"on_each_member's_sign": {"agree": 3, "disagree": 0}, "on_each_pair's_order": {"agree": 0, "disagree": 0, "too_close_to_tell": 3}}, "all methods": {"on_each_member's_sign": {"agree": 3, "disagree": 0}, "on_each_pair's_order": {"agree": 0, "disagree": 0, "too_close_to_tell": 3}}, "r²SCAN+rVV10 against rev-vdW-DF2": {"on_each_member's_sign": {"agree": 3, "disagree": 0}, "on_each_pair's_order": {"agree": 0, "disagree": 0, "too_close_to_tell": 3}, "mean_difference": 0.0, "mean_absolute_difference_as_percent_of_the_mean_size": 0.0, "mean_absolute_difference_in_changes_between_members_as_percent_of_their_mean_size": null}, "optB88-vdW against rev-vdW-DF2": {"on_each_member's_sign": {"agree": 3, "disagree": 0}, "on_each_pair's_order": {"agree": 0, "disagree": 0, "too_close_to_tell": 3}, "mean_difference": 0.0, "mean_absolute_difference_as_percent_of_the_mean_size": 0.0, "mean_absolute_difference_in_changes_between_members_as_percent_of_their_mean_size": null}, "RPBE against rev-vdW-DF2": {"on_each_member's_sign": {"agree": 2, "disagree": 0}, "on_each_pair's_order": {"agree": 0, "disagree": 0, "too_close_to_tell": 1}, "mean_difference": 0.0, "mean_absolute_difference_as_percent_of_the_mean_size": 0.0, "mean_absolute_difference_in_changes_between_members_as_percent_of_their_mean_size": null}}}, {"quantity": "the width of the film's window of self-limited growth up to 400 °C, in K (25 for each temperature in it)", "methods_and_checks": ["Our own mean-field simulations of thermal ALD on one face of the film, every 25 °C from 50 to 650 °C, with rate constants from plane-wave DFT: rev-vdW-DF2's structures and vibrations, and each functional's single points. Doses are 10 Pa of the precursor for 2 s and 100 Pa of each co-reactant for 10 s. optB88-vdW is close kin to rev-vdW-DF2, and RPBE has no dispersion, which can give a molecule a false barrier to landing. The model has only the film's own surface and buries free carbon only where a quantity says so, so it can miss the decomposition that ends a real window. It assumes that by-products never return, so that an uphill cycle can run, that a dose of Si or B limits itself, and that just one layer of a compound film can react in a cycle, and mixes freely. It also assumes that H and a co-reactant's own species don't crowd the precursor's, though in DFT's layers they do. Many windows rest on that, so a note gives rev-vdW-DF2's value with shared crowding where it differs. Each cycle has its own list of steps, whose choice can change a carbon-bearing precursor's growth hundreds of times, and decide whether there is any. A full layer can jam, since a step's products need their whole size in it, which can give a false lack of growth. Growth can be very sensitive to those sizes: making one residue 7% smaller cut one cycle's a hundredfold, and giving fragments that differ only in H their own sizes, in place of one, moved some onsets by over 200 K, in several functionals alike. Growth counts as the film's where it's near its composition, the precursor doesn't go on depositing with its residues, and no one foreign solid stays favoured, with over one atom a nm² of its foreign elements on the face, through all the doses (in unlimited growth, the precursor's) of the last cycle, or of most of the last ones where they swing. One usually is after some dose, so a real film may be impure. Growth doesn't count as self-limited where a longer dose of the precursor, or of a co-reactant with Al or Zn, was found to raise the deposit steeply, to several layers. All four functionals put every checked deposition from a halide, a carbonyl or RuO4 too far uphill, by about half of its enthalpy's mean size, so a lack of growth, or etching, may be false even where they agree. This model missed our pass mark against published processes (70% of each outcome right, and temperatures within 50 K, better than guessing their median and 75% in order). So did an earlier version, whose cases guided its changes. It ran at its own doses, on flat faces, and is fitted to no case, but wasn't built blind to any. Growth counted, self-limited or not, at any temperature that the paper tried, unless one foreign solid stayed favoured. The figures are rev-vdW-DF2's. Its new cases are too few for a pass. Of 6 processes that grew the metal, it grew it in 3, but all of those are just old cases with one more dose. In 6 that grew an oxide or a nitride, it grew no metal, but nothing else either. For 7 precursors, its temperatures of decomposition were a mean 219 K from the published ones (42% of the absolute temperature; +162 K with its sign), or 120 K (23%; +40 K) if their carbon can become graphite, against 85 K for guessing their median. Many of the published ones are only upper bounds, and one is disputed. On the old cases, which are no test of the changes, it grew the metal in 19 of the 24 that did (RPBE in 4, and rev-vdW-DF2 in 2 if every adsorbate crowds every other), and wrongly in 3 of the 11 that didn't. It was off by 78 K (16%; +58 K) in 18 lowest reported temperatures of growth, against 47 K for guessing, and by 267 K (50%; +255 K) in 8 of decomposition, or 126 K (24%; +37 K) with graphite, against 86 K. Temperatures outside 50 to 650 °C count as those ends, and without graphite 9 of the 15 precursors didn't decompose below 650 °C. Most of the processes that grew the metal burn the ligands of Ru, Rh or Ir, and none confirms the model's growth from a chloride, or of a silicide or an aluminide. The model also missed our pass mark on published processes for Co, Cu, Ni, Pt, W and four nitrides, with no silicide or aluminide among them. They were listed beforehand, but the model was then changed after runs on closely related cycles, and a few weren't calculated. In rev-vdW-DF2 it grew the metal in 13 of 15 that did (7 if every adsorbate crowds every other, and 4 in RPBE), though two of those were only a Cu precursor's own decomposition. The count stayed at 13 until more of nitrogen's steps were added, which made it 14, but that came after these results had been seen, so the gain is no test. It grew the metal in just 2 of 12 more that had been set aside as poorer tests. It grew a conducting nitride in 2 of 10 that did, and only from 450 °C. Of 28 that gave an oxide, another nitride or nothing, it wrongly grew the conductor in 11 (4 with that crowding), and nothing in 14. With O₂ or O₃ as the only co-reactant, all 12 processes of Co, Cu, Ni and W really gave oxides, but it gave the metal in 7. It was off by a mean 122 K (23% of the absolute temperature; +89 K with its sign) in 11 lowest reported temperatures of growth, most of all on the nitrides, against 79 K for guessing their median. In 11 temperatures of decomposition, many only bounds and none on Cu or Ni, it was off by 264 K (51%; +264 K), or 135 K (26%; +84 K) with graphite, against 66 K. Those figures count as 650 °C the 2 that didn't grow below that, and the 7 that didn't decompose (1 with graphite)."], "members": [{"member": "Ir(100)", "note": "At 250 °C, in most or all of the last cycles, rev-vdW-DF2 favours solid C after Ir(hfac)(CO)2, by 0.60 eV an atom; and IrO2 after O2, by 0.47 eV an atom. The model keeps such atoms on top, for another dose to remove, so a real film may be less pure, or that solid. The precursor's carbon has no sink in the model's main runs, so any that stays shuts the face, and limits the growth by assumption. A lack of deposition by the precursor alone, or a window's upper end, is therefore no sign that it's stable. In the other limit, if its carbon can also become graphite with no barrier, which may be too easy, the precursor alone still stops up to 650 °C in rev-vdW-DF2. Other residues, or fragments that don't reach bare C, can still shut the face, so that is no sign of stability either. IrO2 or IrO3 leaves as fast as its vapour pressure in the model allows at 325 to 650 °C in rev-vdW-DF2; 500 to 650 °C in r²SCAN+rVV10; 350 to 650 °C in optB88-vdW. That rate is an upper bound, and the pressure can be several powers of ten off, so any etching, onset or end of growth there is unsure. At 200 to 250 °C in rev-vdW-DF2; 225 to 275 °C in r²SCAN+rVV10; 200 to 225 and 400 °C in optB88-vdW the cycles don't settle, but swing, and their mean is given. Such swings need the model's uniform layer, and may not be real. Up to 400 °C the film is etched as IrO3 in only some functionals (400 °C in rev-vdW-DF2; 50 to 400 °C in RPBE), so that may be their error. At 50 °C that gas's vapour pressure is about 1e-21 Pa in rev-vdW-DF2, 1e-30 Pa in r²SCAN+rVV10, 1e-22 Pa in optB88-vdW and 1e2 Pa in RPBE.", "rev-vdW-DF2": 300.0, "r²SCAN+rVV10": 350.0, "optB88-vdW": 325.0, "RPBE": 0.0}, {"member": "Ir(111)", "note": "With shared crowding, 200 K. At 275 °C rev-vdW-DF2 favours solid C after Ir(hfac)(CO)2, by 1.03 eV an atom; and IrO2 after O2, by 0.44 eV an atom. The model keeps such atoms on top, for another dose to remove, so a real film may be less pure, or that solid. The precursor's carbon has no sink in the model's main runs, so any that stays shuts the face, and limits the growth by assumption. A lack of deposition by the precursor alone, or a window's upper end, is therefore no sign that it's stable. In the other limit, if its carbon can also become graphite with no barrier, which may be too easy, the precursor alone still stops up to 650 °C in rev-vdW-DF2. Other residues, or fragments that don't reach bare C, can still shut the face, so that is no sign of stability either. IrO2 or IrO3 leaves as fast as its vapour pressure in the model allows at 325 to 650 °C in rev-vdW-DF2; 500 to 650 °C in r²SCAN+rVV10; 325 to 650 °C in optB88-vdW. That rate is an upper bound, and the pressure can be several powers of ten off, so any etching, onset or end of growth there is unsure. Up to 400 °C the film is etched as IrO3 in only some functionals (400 °C in rev-vdW-DF2; 50 to 400 °C in RPBE), so that may be their error. At 50 °C that gas's vapour pressure is about 1e-21 Pa in rev-vdW-DF2, 1e-30 Pa in r²SCAN+rVV10, 1e-22 Pa in optB88-vdW and 1e2 Pa in RPBE.", "rev-vdW-DF2": 250.0, "r²SCAN+rVV10": 250.0, "optB88-vdW": 275.0, "RPBE": 0.0}, {"member": "Ir(211)", "note": "With shared crowding, 125 K. At 250 °C rev-vdW-DF2 favours solid C after Ir(hfac)(CO)2, by 0.84 eV an atom; and IrO2 after O2, by 0.47 eV an atom. The model keeps such atoms on top, for another dose to remove, so a real film may be less pure, or that solid. In the model all sites are alike, and each fragment and top has the best place that was found, so on this face every site can act as the step's edge, and the terraces have no paths of their own. As the precursor lands, a ligand already lets go of much of its hold on the metal, so its binding includes that, and its first barriers aren't those of the whole molecule. Whether a search finds such a form is partly chance, and can make similar precursors' binding differ by over 2 eV. The precursor's carbon has no sink in the model's main runs, so any that stays shuts the face, and limits the growth by assumption. A lack of deposition by the precursor alone, or a window's upper end, is therefore no sign that it's stable. In the other limit, if its carbon can also become graphite with no barrier, which may be too easy, the precursor alone still stops up to 650 °C in rev-vdW-DF2. Other residues, or fragments that don't reach bare C, can still shut the face, so that is no sign of stability either. IrO2 or IrO3 leaves as fast as its vapour pressure in the model allows at 325 to 650 °C in rev-vdW-DF2; 500 to 650 °C in r²SCAN+rVV10; 325 to 650 °C in optB88-vdW. That rate is an upper bound, and the pressure can be several powers of ten off, so any etching, onset or end of growth there is unsure. At 200 °C in rev-vdW-DF2; 200 °C in optB88-vdW; 125 °C in RPBE the cycles don't settle, but swing, and their mean is given. Such swings need the model's uniform layer, and may not be real. Up to 400 °C the film is etched as IrO3 in only some functionals (400 °C in rev-vdW-DF2; 100 to 125 and 175 to 400 °C in RPBE), so that may be their error. At 100 °C that gas's vapour pressure is about 1e-16 Pa in rev-vdW-DF2, 1e-25 Pa in r²SCAN+rVV10, 1e-17 Pa in optB88-vdW and 1e3 Pa in RPBE.", "rev-vdW-DF2": 275.0, "r²SCAN+rVV10": 300.0, "optB88-vdW": 300.0, "RPBE": 0.0}], "agreement": {"margin": 25.0, "all methods but RPBE": {"on_each_member's_sign": {"agree": 3, "disagree": 0}, "on_each_pair's_order": {"agree": 1, "disagree": 0, "too_close_to_tell": 2}}, "all methods": {"on_each_member's_sign": {"agree": 0, "disagree": 0, "too_close_to_tell": 3}, "on_each_pair's_order": {"agree": 0, "disagree": 0, "too_close_to_tell": 3}}, "r²SCAN+rVV10 against rev-vdW-DF2": {"on_each_member's_sign": {"agree": 3, "disagree": 0}, "on_each_pair's_order": {"agree": 1, "disagree": 0, "too_close_to_tell": 2}, "mean_difference": 25.0, "mean_absolute_difference_as_percent_of_the_mean_size": 9.1, "mean_absolute_difference_in_changes_between_members_as_percent_of_their_mean_size": 100.0}, "optB88-vdW against rev-vdW-DF2": {"on_each_member's_sign": {"agree": 3, "disagree": 0}, "on_each_pair's_order": {"agree": 1, "disagree": 0, "too_close_to_tell": 2}, "mean_difference": 25.0, "mean_absolute_difference_as_percent_of_the_mean_size": 9.1, "mean_absolute_difference_in_changes_between_members_as_percent_of_their_mean_size": 0.0}, "RPBE against rev-vdW-DF2": {"on_each_member's_sign": {"agree": 0, "disagree": 0, "too_close_to_tell": 3}, "on_each_pair's_order": {"agree": 0, "disagree": 0, "too_close_to_tell": 3}, "mean_difference": -275.0, "mean_absolute_difference_as_percent_of_the_mean_size": 100.0, "mean_absolute_difference_in_changes_between_members_as_percent_of_their_mean_size": 100.0}}}]}